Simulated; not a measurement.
{"formula": "Fr6Te2Se", "space_group": "Immm", "property": "orbital make-up of the electronic states", "method": {"name": "r²SCAN+rVV10, with Löwdin's projections of the states", "program": "our DFT code", "known_error": "In our tests on 61 crystals, our DFT code and VASP agreed within 0.05 eV on a centre and 1 point on a share nine times in ten, but another choice of orbitals often changes a share by 10 to 60% of itself, and typically moves a centre by 0.1 eV, or by 0.3 for an early metal's d and 0.7 for a metal's p."}, "notes": ["Our DFT code projects the states on free atoms' orbitals, made orthogonal by Löwdin's method, and our own script averages over energy, so counts and shares are approximate.", "A shell's centre is the mean energy of the middle 80% of its filled states, over all its element's atoms, and its marks are the means around their 10% and 90% points. Its count includes its share of the bonds, so a formally empty shell has one too.", "Energies are from the valence-band top, and states are counted down to −17 eV. A shell may have gaps between its marks, so its centre is a mean and needn't be a level. Weight in a distant band can pull a mark far out, and the centre too.", "The shares of the highest filled and the lowest empty state are means over any states that are degenerate with them. Those within 0.3 eV can differ, since a flatter band nearby can outweigh that state.", "These states are calculated without spin–orbit coupling, which would split Se 4p and Te 5p.", "The remaining notes are on the crystal's structure and ground state.", "Nearly all the compounds of Fr from which the hull is built are copies of like elements' compounds, so a missing competing phase is likelier than usual.", "The gap in r²SCAN+rVV10 is typically 20 to 30% too narrow, by our tests."], "caution": "Some of these results are doubtful; see the notes after them.", "structure": {"cell": {"a": 6.234, "b": 8.87, "c": 18.691}, "sites": [["Fr", "4g", 0, 0.2648, 0], ["Fr", "8l", 0, 0.2421, 0.3386], ["Te", "4i", 0, 0, 0.1648], ["Se", "2c", 0.5, 0.5, 0]], "relaxed_in": "r²SCAN+rVV10", "starting_structure": "a guess, made by putting other elements into another crystal's structure, with its cell estimated from like compounds, by learned potentials and a fit to DFT's volumes"}, "values": {"filled_shells": {"Te 5s": {"electrons_per_atom": 1.9, "centre_eV": -9.01, "lower_mark_eV": -9.4, "upper_mark_eV": -7.3}, "Te 5p": {"electrons_per_atom": 5.3, "centre_eV": -0.36, "lower_mark_eV": -0.7, "upper_mark_eV": -0.1}, "Se 4p": {"electrons_per_atom": 5.4, "centre_eV": -0.33, "lower_mark_eV": -0.7, "upper_mark_eV": -0.1}}, "shares_within_0.3_eV_of_the_valence_band_top_percent": {"Te 5p": 60, "Se 4p": 32, "the rest": 8}, "shares_within_0.3_eV_of_the_conduction_band_bottom_percent": {"Te 5s": 10, "Te 5p": 3, "Se 4p": 1, "the rest": 86}, "shares_of_the_highest_filled_state_percent": {"Te 5p": 61, "Se 4p": 33, "the rest": 6}, "shares_of_the_lowest_empty_state_percent": {"Te 5s": 11, "the rest": 89}}, "ground_state": {"method": "r²SCAN+rVV10", "program": "our DFT code", "energy_above_hull_meV_per_atom": 27, "magnetic_order": "none"}, "notes_on_the_results": {"notes": ["The rest of the states lies in shells that aren't named, such as most elements' outer s, or in no orbital, as between the atoms. At the conduction-band bottom it is so large that the named shells are a poor description. Most metals' empty p shells aren't projected on, so their neighbours' counts and shares take in part of that weight."]}, "run_times": {"this_property": ["Our DFT code, r²SCAN+rVV10 single point with density of states (9 atoms, 5×5×5 k-mesh, 10×10×10 k-mesh for the density of states): 86 s on 16 vCPUs (Intel Xeon)."]}}